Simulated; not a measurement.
{"formula": "Fr2Li2P2S6", "space_group": "C2/m", "property": "relaxed structure and formation energy", "method": {"name": "r²SCAN+rVV10", "program": "dft", "known_error": "On compounds with a large volume per atom in our tests, it missed measured formation enthalpies by 0.06 eV per atom and volumes by 1.7% on average."}, "notes": ["DFT took every step of the relaxation. No distortion of lower symmetry was looked for, except any that an order of spins or orbitals brings, so the crystal may be unstable against one.", "The values with spin–orbit coupling rest on a further run, with no atom moved. All the others leave it out.", "The hull is built from a list of measured and predicted phases of these elements, in the same method. Most of those were relaxed by a learned potential and then loosely by DFT, which in a few left the potential's cell as it was.", "A label such as S1 counts that element's sites, in the structure's order.", "Our list of phases has no other structure of this formula, so none was compared.", "Nearly all the compounds of Fr from which the hull is built are copies of like elements' compounds, so a missing competing phase is likelier than usual.", "Francium has no stable isotope, so this crystal is radioactive.", "The gap in r²SCAN+rVV10 is typically 20 to 30% too narrow, by our tests."], "structure": {"cell": {"a": 12.943, "b": 7.303, "c": 7.127, "beta": 98.52}, "sites": [["Fr", "4i", 0.1669, 0, 0.7429], ["Li", "4g", 0, 0.3108, 0], ["P", "4i", 0.4813, 0, 0.6502], ["S", "4i", 0.3811, 0, 0.1685], ["S", "8j", 0.0963, 0.2638, 0.3166]], "relaxed_in": "r²SCAN+rVV10", "before_relaxation": {"source": "a guess, made by putting other elements into another crystal's structure, with its cell estimated from like compounds, by learned potentials and a fit to DFT's volumes", "space_group": "C2/m", "cell": {"a": 13.256, "b": 7.375, "c": 7.188, "beta": 95.85}, "sites": [["Fr", "4i", 0.1671, 0, 0.7216], ["Li", "4g", 0, 0.3109, 0], ["P", "4i", 0.4811, 0, 0.6512], ["S", "4i", 0.3844, 0, 0.1781], ["S", "8j", 0.0951, 0.264, 0.309]]}}, "values": {"formation_energy_eV_per_atom": -1.04, "energy_above_hull_meV_per_atom": 22, "band_gap_eV": 2.97, "gap_is_direct": false, "least_direct_gap_eV": 3.17, "density_g_per_cm3": 3.56, "volume_Å3_per_atom": 27.76, "magnetic_order": "none", "formation_energy_with_spin_orbit_eV_per_atom": -1.04, "band_gap_with_spin_orbit_eV": 2.97, "least_direct_gap_with_spin_orbit_eV": 3.16, "dimensions_of_bonding": 3, "is_polar": false, "nearest_neighbours_Å": {"P–S": 2.03, "Li–S": 2.44, "Fr–S": 3.6}, "neighbours": {"Fr": "9 S at 3.60 to 3.88 Å and 2 Li at 3.79 Å", "Li": "4 S (2 at 2.44 and 2 at 2.50 Å) [LiS₄, with angles of 84, 105, 113 and 164°]", "P": "3 S (2 at 2.03 and 1 at 2.04 Å) and 1 P at 2.26 Å", "S1": "1 P at 2.04 Å, 2 Li at 2.50 Å and 3 Fr (2 at 3.77 and 1 at 3.79 Å)", "S2": "1 P at 2.03 Å, 1 Li at 2.44 Å and 3 Fr (2 at 3.60 and 1 at 3.88 Å)"}, "shortest_distances_of_other_pairs_Å": {"Li–Li": 2.76, "Fr–P": 4.22}, "lowest_mixture_of_other_formulas": [{"formula": "Li4P2S6", "space_group": "P-3m1", "share_of_atoms": 0.5, "formation_energy_eV_per_atom": -1.036}, {"formula": "Fr3PS4", "space_group": "Pnma", "share_of_atoms": 0.4, "formation_energy_eV_per_atom": -1.189, "structure_is_by_analogy": true}, {"formula": "Fr2P2S6", "space_group": "Immm", "share_of_atoms": 0.083, "formation_energy_eV_per_atom": -0.819, "structure_is_by_analogy": true}, {"formula": "P", "share_of_atoms": 0.017}], "energy_above_that_mixture_meV_per_atom": 22}, "notes_on_the_results": {"notes": ["Through its 4 S, Li shares edges with 1 Li and 2 P. Through its 3 S, P shares edges with 2 Li. That count leaves out Fr.", "The formation energy is relative to bcc Fr (a calculated form, as the solid has never been made), bcc Li, black P (measured enthalpies usually start from red P or else from white P, which lies higher) and orthorhombic S₈.", "The relaxed crystal is itself among the listed phases, one built by analogy with a form of CsLiPS₃.", "No moments survive from a start with parallel spins.", "The band gap is indirect, from a point near k = (0.69, 0, 0.03) to a point near k = (0.51, 0, −0.47). The least direct gap lies at a point near k = (0.52, 0, 0.45). Here k is in the reciprocal axes of the conventional cell."]}, "run_times": {"relaxation_and_ground_state": ["The learned potential PET-MAD, first guess at the structure, which DFT may not use (12 atoms): 15 s on 4 vCPUs (AMD EPYC).", "r²SCAN+rVV10 single point, 3 runs (12 atoms): from 29 s (24 k-points) to 47 s (30 k-points, spin-polarised) on 4 vCPUs, summing to 2.0 min.", "r²SCAN+rVV10 single point, 2 runs (12 atoms, 120 k-points): 13 to 17 s each on 16 vCPUs.", "r²SCAN+rVV10 relaxation, 3 runs (12 atoms): from 31 s (24 k-points, 6 steps) to 91 s (30 k-points, 13 steps) on 16 vCPUs, summing to 2.8 min.", "r²SCAN+rVV10 single point with band energies, 3 runs (12 atoms, 36 k-points): from 9 s (bands at 30 k-points) to 13 s (bands at 45 k-points) on 16 vCPUs, summing to 35 s.", "r²SCAN+rVV10 single point with band energies (12 atoms, 36 k-points, bands at 10 k-points): 24 s on 4 vCPUs (Intel Xeon).", "r²SCAN+rVV10+SOC single point with band energies (12 atoms, 24 k-points, bands at 13 k-points): 42 s on 16 vCPUs (Intel Xeon).", "Together these used 84 vCPU-minutes."]}}